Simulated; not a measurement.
{"series": "Ordered monolayers: R–PO(OH)₂ → RPO₃H* + ½ H₂; bare Pt(111); 3.75 molecules per nm²", "what_changes": "the tail", "about": "These values are gathered from the members' own records, and the series may have further members that aren't given here. A pair of members is compared in the methods that have both. The methods disagree on it if two put it in opposite orders, each by more than any stated margin, and it's otherwise too close to tell if one is within that margin. Signs are counted likewise. A percentage is null where the mean size is within the margin. Agreement between methods doesn't show that they're right.", "quantities": [{"quantity": "the energy of the equation, per molecule, in eV", "methods_and_checks": ["Plane-wave PAW DFT in VASP 6.6.1, at 0 K with no vibrations. rev-vdW-DF2 relaxed the structures, and r²SCAN+rVV10, optB88-vdW and BEEF-vdW are single points on those. These calculations missed our marks against measured monolayers, as their changes of work function are off by 69 to 87%, mostly too negative, and their energies are unchecked. A second, harder search of 55 random layers found a packing over 0.1 eV lower for 3 of them, by up to 0.3 eV (16%). It moved their changes of work function, which depend strongly on the packing, by about 0.14 eV (12%) on average, and by up to 1.6 eV."], "members": [{"member": "R = ethyl", "rev-vdW-DF2": -0.97, "r²SCAN+rVV10": -1.17, "optB88-vdW": -1.15, "BEEF-vdW": -0.48}, {"member": "R = butyl", "rev-vdW-DF2": -1.11, "r²SCAN+rVV10": -1.32, "optB88-vdW": -1.35, "BEEF-vdW": -0.57}, {"member": "R = 1H,1H,2H,2H-perfluorohexyl", "rev-vdW-DF2": -1.2, "r²SCAN+rVV10": -1.54, "optB88-vdW": -1.61, "BEEF-vdW": -0.81}, {"member": "R = pentafluorophenyl", "note": "One of the face's Pt has moved by 1.0 Å under the layer, and the values include that change of the face.", "rev-vdW-DF2": -1.19, "r²SCAN+rVV10": -1.51, "optB88-vdW": -1.54, "BEEF-vdW": -0.78}, {"member": "R = phenyl", "note": "Not every molecule has a bond to the face, going by distances. A ring has leant over, and binds the metal through its own carbons, so its values are unlike an upright layer's, which in BEEF-vdW is often the lower. A proton has passed between the cell's heads, which hold 0 and 2 acidic H, so the equation gives only their average form.", "rev-vdW-DF2": -1.36, "r²SCAN+rVV10": -1.59, "optB88-vdW": -1.39, "BEEF-vdW": -0.43}, {"member": "R = benzyl", "note": "One of the face's Pt has moved by 0.9 Å under the layer, and the values include that change of the face.", "rev-vdW-DF2": -1.2, "r²SCAN+rVV10": -1.49, "optB88-vdW": -1.51, "BEEF-vdW": -0.55}, {"member": "R = octyl", "rev-vdW-DF2": -1.44, "r²SCAN+rVV10": -1.67, "optB88-vdW": -1.83, "BEEF-vdW": -0.83}, {"member": "R = 1H,1H,2H,2H-perfluorodecyl", "rev-vdW-DF2": -1.37, "r²SCAN+rVV10": -1.85, "optB88-vdW": -2.04, "BEEF-vdW": -1.04}, {"member": "R = 11-aminoundecyl", "rev-vdW-DF2": -1.81, "r²SCAN+rVV10": -2.05, "optB88-vdW": -2.33, "BEEF-vdW": -1.08}, {"member": "R = 11-hydroxyundecyl", "rev-vdW-DF2": -1.77, "r²SCAN+rVV10": -2.0, "optB88-vdW": -2.26, "BEEF-vdW": -1.07}, {"member": "R = undec-10-enyl", "rev-vdW-DF2": -1.62, "r²SCAN+rVV10": -1.85, "optB88-vdW": -2.09, "BEEF-vdW": -0.93}, {"member": "R = undecyl", "rev-vdW-DF2": -1.69, "r²SCAN+rVV10": -1.91, "optB88-vdW": -2.17, "BEEF-vdW": -1.0}, {"member": "R = 12,12,12-trifluorododecyl", "rev-vdW-DF2": -1.82, "r²SCAN+rVV10": -2.07, "optB88-vdW": -2.39, "BEEF-vdW": -1.19}, {"member": "R = biphenyl-4-yl", "rev-vdW-DF2": -1.48, "r²SCAN+rVV10": -1.7, "optB88-vdW": -1.83, "BEEF-vdW": -0.93}, {"member": "R = dodecyl", "rev-vdW-DF2": -1.78, "r²SCAN+rVV10": -2.0, "optB88-vdW": -2.28, "BEEF-vdW": -1.06}, {"member": "R = octadecyl", "rev-vdW-DF2": -2.3, "r²SCAN+rVV10": -2.55, "optB88-vdW": -3.05, "BEEF-vdW": -1.46}], "agreement": {"margin": 0.1, "all methods": {"on_each_member's_sign": {"agree": 16, "disagree": 0}, "on_each_pair's_order": {"agree": 82, "disagree": 6, "too_close_to_tell": 32}}, "r²SCAN+rVV10 against rev-vdW-DF2": {"on_each_member's_sign": {"agree": 16, "disagree": 0}, "on_each_pair's_order": {"agree": 95, "disagree": 1, "too_close_to_tell": 24}, "mean_difference": -0.26, "mean_absolute_difference_as_percent_of_the_mean_size": 17.3, "mean_absolute_difference_in_changes_between_members_as_percent_of_their_mean_size": 16.7}, "optB88-vdW against rev-vdW-DF2": {"on_each_member's_sign": {"agree": 16, "disagree": 0}, "on_each_pair's_order": {"agree": 95, "disagree": 4, "too_close_to_tell": 21}, "mean_difference": -0.419, "mean_absolute_difference_as_percent_of_the_mean_size": 27.8, "mean_absolute_difference_in_changes_between_members_as_percent_of_their_mean_size": 52.0}, "BEEF-vdW against rev-vdW-DF2": {"on_each_member's_sign": {"agree": 16, "disagree": 0}, "on_each_pair's_order": {"agree": 82, "disagree": 6, "too_close_to_tell": 32}, "mean_difference": 0.619, "mean_absolute_difference_as_percent_of_the_mean_size": 41.1, "mean_absolute_difference_in_changes_between_members_as_percent_of_their_mean_size": 47.3}}}, {"quantity": "the change of work function, in eV", "methods_and_checks": ["Plane-wave PAW DFT in VASP 6.6.1, at 0 K with no vibrations. rev-vdW-DF2 relaxed the structures, and r²SCAN+rVV10, optB88-vdW and BEEF-vdW are single points on those. These calculations missed our marks against measured monolayers, as their changes of work function are off by 69 to 87%, mostly too negative, and their energies are unchecked. A second, harder search of 55 random layers found a packing over 0.1 eV lower for 3 of them, by up to 0.3 eV (16%). It moved their changes of work function, which depend strongly on the packing, by about 0.14 eV (12%) on average, and by up to 1.6 eV."], "members": [{"member": "R = ethyl", "rev-vdW-DF2": -1.78, "r²SCAN+rVV10": -1.74, "optB88-vdW": -1.72, "BEEF-vdW": -1.59}, {"member": "R = butyl", "rev-vdW-DF2": -1.8, "r²SCAN+rVV10": -1.76, "optB88-vdW": -1.76, "BEEF-vdW": -1.62}, {"member": "R = 1H,1H,2H,2H-perfluorohexyl", "rev-vdW-DF2": 0.01, "r²SCAN+rVV10": 0.06, "optB88-vdW": 0.06, "BEEF-vdW": 0.21}, {"member": "R = pentafluorophenyl", "note": "One of the face's Pt has moved by 1.0 Å under the layer, and the values include that change of the face.", "rev-vdW-DF2": -0.49, "r²SCAN+rVV10": -0.47, "optB88-vdW": -0.41, "BEEF-vdW": -0.25}, {"member": "R = phenyl", "note": "Not every molecule has a bond to the face, going by distances. A ring has leant over, and binds the metal through its own carbons, so its values are unlike an upright layer's, which in BEEF-vdW is often the lower. A proton has passed between the cell's heads, which hold 0 and 2 acidic H, so the equation gives only their average form.", "rev-vdW-DF2": 0.64, "r²SCAN+rVV10": 0.78, "optB88-vdW": 0.7, "BEEF-vdW": 0.83}, {"member": "R = benzyl", "note": "One of the face's Pt has moved by 0.9 Å under the layer, and the values include that change of the face.", "rev-vdW-DF2": -2.0, "r²SCAN+rVV10": -1.95, "optB88-vdW": -1.96, "BEEF-vdW": -1.79}, {"member": "R = octyl", "rev-vdW-DF2": -1.8, "r²SCAN+rVV10": -1.76, "optB88-vdW": -1.76, "BEEF-vdW": -1.62}, {"member": "R = 1H,1H,2H,2H-perfluorodecyl", "rev-vdW-DF2": 0.01, "r²SCAN+rVV10": 0.07, "optB88-vdW": 0.06, "BEEF-vdW": 0.21}, {"member": "R = 11-aminoundecyl", "rev-vdW-DF2": -2.18, "r²SCAN+rVV10": -2.13, "optB88-vdW": -2.13, "BEEF-vdW": -1.98}, {"member": "R = 11-hydroxyundecyl", "rev-vdW-DF2": -1.34, "r²SCAN+rVV10": -1.3, "optB88-vdW": -1.3, "BEEF-vdW": -1.16}, {"member": "R = undec-10-enyl", "rev-vdW-DF2": -1.62, "r²SCAN+rVV10": -1.57, "optB88-vdW": -1.58, "BEEF-vdW": -1.43}, {"member": "R = undecyl", "rev-vdW-DF2": -1.71, "r²SCAN+rVV10": -1.68, "optB88-vdW": -1.68, "BEEF-vdW": -1.53}, {"member": "R = 12,12,12-trifluorododecyl", "rev-vdW-DF2": -0.9, "r²SCAN+rVV10": -0.84, "optB88-vdW": -0.86, "BEEF-vdW": -0.71}, {"member": "R = biphenyl-4-yl", "rev-vdW-DF2": -2.03, "r²SCAN+rVV10": -2.01, "optB88-vdW": -1.98, "BEEF-vdW": -1.83}, {"member": "R = dodecyl", "rev-vdW-DF2": -1.8, "r²SCAN+rVV10": -1.77, "optB88-vdW": -1.76, "BEEF-vdW": -1.62}, {"member": "R = octadecyl", "rev-vdW-DF2": -1.78, "r²SCAN+rVV10": -1.74, "optB88-vdW": -1.74, "BEEF-vdW": -1.6}], "agreement": {"margin": 0.3, "all methods": {"on_each_member's_sign": {"agree": 13, "disagree": 0, "too_close_to_tell": 3}, "on_each_pair's_order": {"agree": 82, "disagree": 0, "too_close_to_tell": 38}}, "r²SCAN+rVV10 against rev-vdW-DF2": {"on_each_member's_sign": {"agree": 14, "disagree": 0, "too_close_to_tell": 2}, "on_each_pair's_order": {"agree": 83, "disagree": 0, "too_close_to_tell": 37}, "mean_difference": 0.0475, "mean_absolute_difference_as_percent_of_the_mean_size": 3.5, "mean_absolute_difference_in_changes_between_members_as_percent_of_their_mean_size": 2.7}, "optB88-vdW against rev-vdW-DF2": {"on_each_member's_sign": {"agree": 14, "disagree": 0, "too_close_to_tell": 2}, "on_each_pair's_order": {"agree": 82, "disagree": 0, "too_close_to_tell": 38}, "mean_difference": 0.0469, "mean_absolute_difference_as_percent_of_the_mean_size": 3.4, "mean_absolute_difference_in_changes_between_members_as_percent_of_their_mean_size": 1.3}, "BEEF-vdW against rev-vdW-DF2": {"on_each_member's_sign": {"agree": 13, "disagree": 0, "too_close_to_tell": 3}, "on_each_pair's_order": {"agree": 82, "disagree": 0, "too_close_to_tell": 38}, "mean_difference": 0.193, "mean_absolute_difference_as_percent_of_the_mean_size": 14.1, "mean_absolute_difference_in_changes_between_members_as_percent_of_their_mean_size": 1.7}}}]}